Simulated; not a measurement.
{"formula": "Ti5Ge2Bi", "space_group": "I4/mcm", "property": "plasma frequency and Fermi velocity", "method": {"name": "r²SCAN", "program": "The DFT code and BoltzTraP2 26.3.1", "known_error": "In our tests on 28 metals, its plasma frequencies missed the measured ones by 13% in the median and were mostly too high, most of all in the magnets Fe and FeSn, at 1.7 and 2.6 times the measured."}, "notes": ["BoltzTraP2 interpolated the bands from 1221 irreducible k-points. The sums over the Fermi surface are at 300 K, without spin–orbit coupling. The plasma frequency is Drude's, unscreened. All electrons are taken to have one mean free path λ, which isn't calculated. Correlations that make electrons heavier are left out."], "values": {"plasma_frequency_eV": 2.31, "rms_fermi_velocity_1e5_m_per_s": 1.92, "resistivity_times_mean_free_path_1e-16_ohm_m2": 19.1, "lowest_plasma_frequency_eV": 2.29, "highest_plasma_frequency_eV": 2.36, "resistivity_times_mean_free_path_along_best_axis_1e-16_ohm_m2": 18.1, "resistivity_times_mean_free_path_along_worst_axis_1e-16_ohm_m2": 19.6}, "structure": {"cell": {"a": 6.757, "c": 12.147}, "sites": [["Ti", "4c", 0, 0, 0], ["Ti", "16l", 0.1573, 0.6573, 0.145], ["Ge", "8h", 0.3592, 0.8592, 0], ["Bi", "4a", 0, 0, 0.25]], "relaxed_in": "r²SCAN", "starting_structure": "a guess, made by putting other elements into a known structure and scaling its cell"}, "ground_state": {"method": "r²SCAN", "program": "dft", "energy_above_hull_meV_per_atom": 45, "magnetic_order": "none"}, "notes_on_the_results": {"notes": ["The plasma frequency is 2.29 eV in the ab plane and 2.36 along c, with a root mean square of 2.31. On their own k-mesh, these sums have 0.97 states per eV and atom at the Fermi level.", "The resistivity times λ is 19.6 × 10⁻¹⁶ Ω m² in the ab plane and 18.1 along c, with a harmonic mean of 19.1."]}, "run_times": {"this_property": ["r²SCAN single point with band energies, 9 runs (16 atoms, 200 k-points): from 10 s (bands at 30 k-points) to 73 s (bands at 1,221 k-points) on 16 vCPUs, summing to 5.7 min.", "BoltzTraP2, band interpolation and Boltzmann transport, 5 runs (16 atoms): from 5 s (11 bands, 84 irreducible k-points) to 20 s (11 bands, 1,221 irreducible k-points) on 4 vCPUs (AMD EPYC), summing to 46 s.", "Together these used 95 vCPU-minutes."]}}